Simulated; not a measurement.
{"material": "Pnma YFeO₃(110) on P3₂21 SiO₂(10-10)", "family": "junctions of semiconductors and insulators", "design": {"substrate": "SiO2", "film": "YFeO3", "fit": 1}, "method": "One abrupt interface between two stoichiometric slabs in vacuum, at 0 K, with the film strained to the substrate. Indices are on the axes of each space group's standard setting. Each crystal was relaxed beforehand in r²SCAN+rVV10 in VASP. The learned potential PET-MAD ranked its faces and endings, and with D3 chose the arrangement, and but for magnetic metals and some other magnets set the film's thinning and inner displacements and each slab's far face, which DFT holds as they are. r²SCAN+rVV10 in our DFT code (PAW, 480 eV, dipole correction) relaxed up to 6 Å on each side of the interface, and the same atoms of each slab alone, for up to three pairs of endings. The values are those of the pair with the highest work of separation less the cost of its two cuts, which is the potential's less what the bare slabs gain in DFT. That pair's bare substrate is then looked up in a table, made once beforehand, of the slabs that this library's calculations relaxed for the same cut of that face. The lowest in the same cell and on the same k-mesh is taken, unless one on another mesh, or in a smaller cell that tiles this one, is clearly lower. Any with more paired anions is passed over. The table's slab is run as it stands, in this cell and on this k-mesh, and here it's 0.68 J/m² lower than the search's own. So the work of separation, the substrate's bare levels and the dipole are that slab's. The bare film is the search's own, and may not be its lowest. The field that carries the joined cell's band edges to the interface is still fitted with the search's own slab. Band edges are those of the unstrained bulk crystals in HSE06, plus any spin–orbit shift, lined up by the atoms' potentials in each slab's middle, and followed to the interface along any field there.", "check_against_measurements": {"summary": "The valence offsets were compared with published measurements on 103 pairs, whatever face was measured, and the conduction offsets on 40, many of them derived from measured gaps. They were 0.91 and 0.93 eV off (root mean square). Half of the valence offsets were within 0.38 eV, but 19 missed by over 1 eV, and the worst by 3.9 eV. Sorted afterwards, those with a face that is said to be made neutral by a partly filled plane, or with a warning of a field, did no better than predicting no change, and those with a gap of over 6 eV were about 1.2 eV off. The work and the dipole are unchecked. About a fifth of the library was added after this comparison: most of its magnets, ordered alloys and semimetals, every crystal of over 24 atoms, and those with Pr, Nd or a noble gas.", "properties": {"valence offset": {"bar": "missed, with a mean error in a change of 0.92 eV, against a bar of 0.35 and 1.76 for predicting no change", "least_change_taken_as_resolved": "0.95 eV"}, "conduction offset": {"bar": "missed, with a mean error in a change of 0.70 eV, against a bar of 0.35 and 1.42 for predicting no change", "least_change_taken_as_resolved": "0.95 eV"}}}, "warnings": ["HSE06 can miss a magnet's gap by over 1 eV. It makes those of iron(III)'s and chromium(III)'s oxides too wide, and those of manganese(II)'s compounds too narrow.", "Nothing tests how far the two crystals would react in time, or whether this interface could be grown. Other faces, endings or oxygen contents can give very different values."], "caution": "Some of these results are doubtful; see the notes after them.", "substrate": {"formula": "SiO2", "space_group": "P3_221", "lattice_lengths_A": [4.874, 4.874, 5.383], "face": "(10-10)", "cells_in_the_ending": 1, "outer_planes_before_relaxing": "O, SiO at 0.7 Å, SiO at 1.2 Å, O at 1.9 Å", "on_the_relaxed_bare_face": "each element's outermost atom lies at a depth of 0.0 Å for O and 0.6 Å for Si", "hse06_gap_eV": 7.86, "r2scan_rvv10_gap_without_spin_orbit_coupling_eV": 6.59, "spin_orbit_coupling_included": false, "bare_ionisation_energy_eV": 9.02, "bare_electron_affinity_eV": 1.15}, "film": {"formula": "YFeO3", "space_group": "Pnma", "lattice_lengths_A": [5.588, 7.568, 5.253], "face": "(110)", "cells_in_the_ending": 1, "outer_planes_before_relaxing": "Y, O₂ at 0.4 Å, O at 0.8 Å, Fe₂ at 1.4 Å (the cut goes through a plane of O₄, and leaves it partly filled, with O₂)", "on_the_relaxed_bare_face": "each element's outermost atom lies at a depth of 0.0 Å for O, 0.0 Å for Y and 1.1 Å for Fe", "space_group_note": "The group is that without the spins. The cell was relaxed in a magnetic order of lower symmetry.", "note": "The lattice lengths are the unstrained crystal's, and the bare levels the strained film's.", "hse06_gap_eV": 3.63, "r2scan_rvv10_gap_without_spin_orbit_coupling_eV": 1.64, "spin_orbit_coupling_included": false, "bare_ionisation_energy_eV": 5.92, "bare_electron_affinity_eV": 2.29}, "fit": "1 cell of YFeO₃(110) on 2 of SiO₂(10-10), with [001] along [0001], in 52.5 Å² and 190 atoms; the film is strained by +3.6% and +2.5% in the plane and −1.8% along its normal", "values": {"valence_offset_eV": null, "conduction_offset_eV": null, "work_of_separation_J_per_m2": 2.45, "shortest_distance_across_A": 1.64, "interface_dipole_eV": -2.08, "alignment": null}, "standard_errors": {}, "definitions": {"valence_offset_eV": "The film's valence edge less the substrate's.", "conduction_offset_eV": "The film's conduction edge less the substrate's.", "work_of_separation_J_per_m2": "The energy to part the interface into two relaxed slabs, with the film still strained.", "shortest_distance_across_A": "The shortest distance between an atom of the substrate and one of the film.", "interface_dipole_eV": "How far joining raises the film's levels against the substrate's, from where a common vacuum level puts them."}, "search": ["the learned potential PET-MAD, with D3's dispersion, relaxed 128 placings of 4 pairs of endings, and has a work of separation of 3.24 J/m² for this one, against its own bare slabs", "SiO₂ ends, before relaxing and in one cell of its face, in O, SiO at 0.7 Å, SiO at 1.2 Å, O at 1.9 Å", "YFeO₃ ends, before relaxing and in one cell of its face, in Y, O₂ at 0.4 Å, O at 0.8 Å, Fe₂ at 1.4 Å (the cut goes through a plane of O₄, and leaves it partly filled, with O₂)", "the potential has no spin, and was given Ga in place of Fe"], "other_endings": null, "bonding": "shortest distance across 1.64 Å (O–Si, the film's atom first); contacts within 1.17 times their covalent radii and 0.7 Å of both atoms' shortest: O–Si 3.8 per nm² at 1.64 Å, Fe–O 1.9 per nm² at 1.83 Å, Y–O 3.8 per nm² at 2.05–2.57 Å", "magnetism": ["bulk YFeO₃ is antiferromagnetic, with 4.0 µB on Fe, which came lowest from 4 collinear starts in VASP's r²SCAN before it was relaxed, by 82 meV for each magnetic atom; longer and non-collinear orders weren't tried, and the real crystal's may differ", "in our DFT code's spheres, which differ from VASP's, its magnetic atoms nearest the interface have 3.6 to 3.7 µB on Fe, against 3.5 to 3.6 µB on Fe at the bare face; inside the slab they have 3.8 µB on Fe", "YFeO₃'s cells are counted as magnetic ones, and its slab's moments needn't cancel", "YFeO₃'s edges leave out spin–orbit coupling", "with spins started as in the bulk, the joined cell has 0.0 µB, and its parts 0.0"], "moments_of_the_structures_atoms_bohr_magnetons": [-0.0, 0.0, 0.0, 0.0, 0.0, -0.0, -0.0, 0.0, 0.0, 0.0, -0.0, 0.0, 0.0, 0.0, -0.0, -0.0, -0.0, -0.0, -0.0, 0.0, 0.0, -0.0, 0.0, 0.0, 0.0, -0.0, 0.0, 0.0, 0.0, 0.0, 0.0, 0.0, 0.0, 0.0, 0.0, 0.0, 0.0, 0.0, 0.01, 0.0, 0.0, 0.0, 0.0, 0.0, 0.18, -0.0, 0.0, 0.0, 0.0, 0.0, 0.0, 0.0, 0.0, -0.0, -0.0, -0.0, 0.0, 0.0, 0.0, 0.0, -0.0, -0.0, -0.0, -0.0, -0.0, 0.0, -0.0, 0.0, 0.0, -0.0, 0.0, -0.0, -0.0, -0.0, 0.0, 0.0, 0.0, 0.0, 0.0, 0.0, 0.0, 0.0, 0.0, 0.0, 0.0, 0.0, 0.0, 0.0, 0.01, 0.0, -0.0, -0.21, -0.14, -0.21, -3.61, -3.47, 0.07, -0.0, -0.05, -0.03, -0.08, -0.1, -0.01, -0.06, 3.73, 3.79, 0.01, 0.0, 0.01, -0.04, -0.02, -0.01, -0.0, -0.0, -3.79, -3.79, 0.01, -0.0, 0.0, 0.02, -0.01, -0.01, 0.0, 0.02, 3.82, 3.79, 0.01, 0.0, -0.01, -0.01, 0.02, 0.0, -0.0, -0.01, -3.83, -3.81, -0.0, -0.0, 0.0, 0.02, -0.02, -0.01, 0.0, 0.01, 3.83, 3.8, 0.01, 0.0, -0.01, -0.01, 0.02, -0.0, -0.0, -0.01, -3.83, -3.8, 0.0, -0.0, -0.01, 0.01, -0.02, -0.01, -0.0, 0.01, 3.81, 3.79, -0.01, 0.0, 0.07, 0.01, 0.02, 0.03, 0.0, -0.02, -3.75, -3.66, 0.09, -0.0, -0.09, 0.05, 0.09, -0.1, 0.0, 0.03, 3.66, 3.64, 0.07, 0.17, 0.1, 0.0], "structure": {"cell_A": [[0.0, 5.383, 0.0], [-9.748, 0.0, 0.0], [0.0, 0.0, 57.6]], "symbols": "O Si O O O Si Si O O O Si O O O Si Si O O O Si O O O Si Si O O O Si O O O Si Si O O O Si O O O Si Si O O O Si O O O Si Si O O O Si O O O Si Si O O O Si O O O Si Si O O O Si O O O Si Si O O O Si O O O Si Si O O Y O O O Fe Fe O Y O O O O Y O Fe Fe O Y O O O O Y O Fe Fe O Y O O O O Y O Fe Fe O Y O O O O Y O Fe Fe O Y O O O O Y O Fe Fe O Y O O O O Y O Fe Fe O Y O O O O Y O Fe Fe O Y O O O O Y O Fe Fe O Y O O O O Y O Fe Fe O O O Y", "substrate_atoms": 90, "positions_from_the_learned_potential_A": [[-0.4, 4.51, 6.95], [-4.91, 3.75, 8.2], [-0.74, 2.42, 8.74], [-3.8, 4.2, 9.3], [-2.75, 1.18, 9.89], [-1.28, 1.79, 10.13], [-3.71, 5.38, 10.41], [-0.32, 0.6, 10.64], [-1.31, 2.97, 11.23], [-3.18, 4.76, 11.79], [-2.26, 3.58, 12.39], [-3.2, 2.4, 12.96], [-1.33, 4.19, 13.56], [-0.35, 1.19, 14.13], [-3.74, 1.79, 14.35], [-1.31, 0.0, 14.65], [-2.78, 0.6, 14.88], [-3.77, 2.98, 15.45], [-0.76, 4.78, 16.04], [-4.7, 3.59, 16.61], [-0.76, 2.4, 17.18], [-3.77, 4.19, 17.78], [-2.78, 1.19, 18.35], [-1.31, 1.79, 18.57], [-3.74, 0.0, 18.87], [-0.35, 0.6, 19.1], [-1.33, 2.98, 19.67], [-3.2, 4.78, 20.27], [-2.26, 3.59, 20.83], [-3.2, 2.4, 21.4], [-1.33, 4.19, 22.0], [-0.35, 1.19, 22.57], [-3.74, 1.79, 22.79], [-1.3, 0.0, 23.1], [-2.78, 0.61, 23.33], [-3.71, 3.03, 23.82], [-0.75, 4.8, 24.49], [-4.72, 3.52, 24.97], [-1.0, 2.47, 25.68], [-3.77, 4.08, 26.17], [-2.95, 1.2, 26.93], [-1.49, 1.9, 27.11], [-3.89, 5.31, 27.21], [-0.52, 0.68, 27.54], [-1.48, 3.05, 28.25], [-5.28, 4.51, 6.95], [-0.03, 3.75, 8.2], [-5.61, 2.42, 8.74], [-8.67, 4.2, 9.3], [-7.62, 1.18, 9.89], [-6.15, 1.79, 10.13], [-8.59, 5.38, 10.41], [-5.19, 0.6, 10.64], [-6.19, 2.97, 11.23], [-8.05, 4.76, 11.79], [-7.13, 3.58, 12.39], [-8.07, 2.4, 12.96], [-6.2, 4.19, 13.56], [-5.22, 1.19, 14.13], [-8.62, 1.79, 14.35], [-6.18, 0.0, 14.65], [-7.66, 0.6, 14.88], [-8.64, 2.98, 15.45], [-5.64, 4.78, 16.04], [-9.57, 3.59, 16.61], [-5.64, 2.4, 17.18], [-8.64, 4.19, 17.78], [-7.66, 1.19, 18.35], [-6.18, 1.79, 18.57], [-8.62, 0.0, 18.87], [-5.22, 0.6, 19.1], [-6.2, 2.98, 19.67], [-8.07, 4.78, 20.27], [-7.14, 3.59, 20.83], [-8.07, 2.4, 21.4], [-6.2, 4.19, 22.0], [-5.22, 1.19, 22.57], [-8.62, 1.79, 22.79], [-6.18, 0.0, 23.09], [-7.65, 0.6, 23.31], [-8.72, 2.91, 23.99], [-5.64, 4.75, 24.47], [-9.68, 3.56, 25.13], [-5.64, 2.22, 25.29], [-8.85, 4.11, 26.42], [-7.83, 1.11, 26.54], [-6.33, 1.7, 26.67], [-8.8, 0.07, 27.33], [-5.45, 0.4, 27.17], [-6.3, 2.95, 27.63], [-4.17, 1.28, 50.54], [-6.22, 0.4, 50.65], [-4.14, 3.48, 50.51], [-2.0, 1.85, 50.19], [-2.52, 3.53, 49.49], [-7.41, 1.05, 49.46], [-3.7, 0.09, 48.83], [-5.57, 4.04, 48.81], [-0.98, 4.31, 48.75], [-8.79, 1.99, 48.61], [-7.71, 4.84, 48.45], [-5.95, 1.85, 48.42], [-1.2, 1.08, 48.3], [-3.35, 2.77, 47.93], [-4.26, 1.14, 47.29], [-9.13, 3.73, 47.63], [-5.36, 4.95, 46.77], [-7.39, 1.0, 46.59], [-2.54, 0.54, 46.45], [-0.73, 2.68, 46.44], [-9.48, 5.36, 46.36], [-7.68, 3.19, 46.21], [-2.78, 3.72, 46.02], [-4.94, 2.18, 45.82], [-5.93, 3.79, 45.27], [-1.06, 1.09, 45.27], [-6.99, 0.04, 44.66], [-9.0, 3.88, 44.46], [-4.25, 4.36, 44.34], [-2.45, 2.17, 44.18], [-1.38, 4.84, 44.14], [-9.39, 1.69, 43.99], [-4.56, 1.19, 43.86], [-6.64, 2.71, 43.68], [-7.65, 1.09, 43.06], [-2.78, 3.78, 43.06], [-8.67, 4.85, 42.44], [-1.0, 1.0, 42.26], [-5.92, 0.5, 42.13], [-4.18, 2.73, 41.98], [-3.11, 0.01, 41.94], [-1.31, 3.21, 41.78], [-6.31, 3.69, 41.66], [-8.32, 2.15, 41.47], [-9.37, 3.79, 40.85], [-4.5, 1.09, 40.85], [-0.68, 0.04, 40.24], [-2.7, 3.88, 40.04], [-7.69, 4.36, 39.92], [-5.89, 2.17, 39.76], [-4.82, 4.84, 39.72], [-3.08, 1.69, 39.57], [-8.0, 1.19, 39.45], [-0.34, 2.71, 39.26], [-1.34, 1.09, 38.64], [-6.22, 3.78, 38.64], [-2.36, 4.85, 38.03], [-4.44, 1.0, 37.84], [-9.36, 0.5, 37.72], [-7.62, 2.73, 37.56], [-6.55, 0.01, 37.52], [-4.75, 3.21, 37.36], [-9.74, 3.69, 37.24], [-2.01, 2.15, 37.05], [-3.06, 3.79, 36.43], [-7.94, 1.09, 36.44], [-4.12, 0.04, 35.82], [-6.14, 3.88, 35.63], [-1.38, 4.36, 35.51], [-9.33, 2.17, 35.35], [-8.26, 4.84, 35.3], [-6.52, 1.69, 35.15], [-1.69, 1.19, 35.03], [-3.78, 2.71, 34.84], [-4.79, 1.09, 34.27], [-9.64, 3.78, 34.22], [-5.81, 4.86, 33.68], [-7.9, 1.01, 33.5], [-3.16, 0.54, 33.17], [-1.23, 2.67, 33.17], [-0.24, 0.04, 33.13], [-8.18, 3.22, 33.05], [-3.26, 3.69, 32.84], [-5.44, 2.12, 32.71], [-6.42, 3.75, 32.2], [-1.28, 1.19, 31.8], [-7.56, 0.03, 31.59], [-9.3, 3.99, 31.18], [-4.82, 4.19, 31.17], [-2.69, 2.32, 30.88], [-1.75, 4.85, 30.92], [-9.56, 1.76, 30.78], [-4.43, 0.98, 31.08], [-7.33, 3.09, 30.56], [-7.76, 1.29, 30.18], [-2.44, 3.71, 29.61], [-8.25, 5.21, 28.87], [-5.96, 1.06, 29.69], [-3.75, 4.74, 28.75], [-6.09, 4.28, 29.16]], "relaxed_positions_A": [[-0.4, 4.51, 6.95], [-4.91, 3.75, 8.2], [-0.74, 2.42, 8.74], [-3.8, 4.2, 9.3], [-2.75, 1.18, 9.89], [-1.28, 1.79, 10.13], [-3.71, 5.38, 10.41], [-0.32, 0.6, 10.64], [-1.31, 2.97, 11.23], [-3.18, 4.76, 11.79], [-2.26, 3.58, 12.39], [-3.2, 2.4, 12.96], [-1.33, 4.19, 13.56], [-0.35, 1.19, 14.13], [-3.74, 1.79, 14.35], [-1.31, 0.0, 14.65], [-2.78, 0.6, 14.88], [-3.77, 2.98, 15.45], [-0.76, 4.78, 16.04], [-4.7, 3.59, 16.61], [-0.76, 2.4, 17.18], [-3.77, 4.19, 17.78], [-2.78, 1.19, 18.35], [-1.31, 1.79, 18.57], [-3.74, 0.0, 18.87], [-0.35, 0.6, 19.1], [-1.33, 2.98, 19.67], [-3.2, 4.78, 20.27], [-2.26, 3.59, 20.83], [-3.2, 2.4, 21.4], [-1.33, 4.19, 22.0], [-0.35, 1.19, 22.57], [-3.74, 1.79, 22.79], [-1.31, 0.0, 23.09], [-2.79, 0.6, 23.33], [-3.71, 3.03, 23.82], [-0.75, 4.8, 24.49], [-4.73, 3.53, 24.97], [-1.0, 2.46, 25.66], [-3.78, 4.09, 26.17], [-2.97, 1.21, 26.89], [-1.49, 1.88, 27.09], [-3.91, 5.33, 27.19], [-0.53, 0.66, 27.52], [-1.5, 3.01, 28.25], [-5.28, 4.51, 6.95], [-0.03, 3.75, 8.2], [-5.61, 2.42, 8.74], [-8.67, 4.2, 9.3], [-7.62, 1.18, 9.89], [-6.15, 1.79, 10.13], [-8.59, 5.38, 10.41], [-5.19, 0.6, 10.64], [-6.19, 2.97, 11.23], [-8.05, 4.76, 11.79], [-7.13, 3.58, 12.39], [-8.07, 2.4, 12.96], [-6.2, 4.19, 13.56], [-5.22, 1.19, 14.13], [-8.62, 1.79, 14.35], [-6.18, 0.0, 14.65], [-7.66, 0.6, 14.88], [-8.64, 2.98, 15.45], [-5.64, 4.78, 16.04], [-9.57, 3.59, 16.61], [-5.64, 2.4, 17.18], [-8.64, 4.19, 17.78], [-7.66, 1.19, 18.35], [-6.18, 1.79, 18.57], [-8.62, 0.0, 18.87], [-5.22, 0.6, 19.1], [-6.2, 2.98, 19.67], [-8.07, 4.78, 20.27], [-7.14, 3.59, 20.83], [-8.07, 2.4, 21.4], [-6.2, 4.19, 22.0], [-5.22, 1.19, 22.57], [-8.62, 1.79, 22.79], [-6.18, 0.0, 23.09], [-7.66, 0.6, 23.31], [-8.71, 2.92, 23.97], [-5.65, 4.75, 24.47], [-9.68, 3.55, 25.11], [-5.66, 2.23, 25.28], [-8.85, 4.1, 26.4], [-7.86, 1.12, 26.52], [-6.35, 1.72, 26.66], [-8.8, 0.06, 27.31], [-5.47, 0.41, 27.16], [-6.31, 2.94, 27.64], [-4.15, 1.28, 50.59], [-6.2, 0.4, 50.7], [-4.12, 3.48, 50.55], [-1.98, 1.86, 50.23], [-2.5, 3.54, 49.53], [-7.39, 1.05, 49.5], [-3.68, 0.09, 48.87], [-5.54, 4.05, 48.85], [-0.96, 4.32, 48.8], [-8.77, 1.99, 48.66], [-7.69, 4.84, 48.49], [-5.93, 1.85, 48.47], [-1.18, 1.08, 48.35], [-3.33, 2.77, 47.97], [-4.24, 1.14, 47.34], [-9.1, 3.74, 47.68], [-5.34, 4.95, 46.82], [-7.37, 1.01, 46.63], [-2.52, 0.54, 46.5], [-0.71, 2.68, 46.48], [-9.46, 5.36, 46.4], [-7.66, 3.2, 46.25], [-2.75, 3.72, 46.07], [-4.92, 2.18, 45.86], [-5.91, 3.79, 45.31], [-1.04, 1.09, 45.31], [-6.97, 0.04, 44.7], [-8.98, 3.88, 44.5], [-4.23, 4.37, 44.38], [-2.43, 2.17, 44.23], [-1.36, 4.84, 44.18], [-9.37, 1.69, 44.03], [-4.54, 1.19, 43.91], [-6.62, 2.71, 43.72], [-7.63, 1.09, 43.11], [-2.76, 3.79, 43.1], [-8.64, 4.86, 42.49], [-0.98, 1.0, 42.3], [-5.9, 0.5, 42.18], [-4.16, 2.73, 42.03], [-3.09, 0.01, 41.98], [-1.29, 3.21, 41.83], [-6.28, 3.69, 41.71], [-8.3, 2.15, 41.51], [-9.35, 3.79, 40.9], [-4.48, 1.09, 40.9], [-0.66, 0.04, 40.28], [-2.67, 3.88, 40.09], [-7.67, 4.37, 39.97], [-5.87, 2.17, 39.81], [-4.8, 4.84, 39.76], [-3.06, 1.69, 39.62], [-7.98, 1.19, 39.49], [-0.32, 2.71, 39.3], [-1.32, 1.09, 38.69], [-6.2, 3.79, 38.69], [-2.34, 4.86, 38.07], [-4.42, 1.0, 37.89], [-9.34, 0.5, 37.76], [-7.6, 2.73, 37.61], [-6.53, 0.01, 37.57], [-4.73, 3.21, 37.41], [-9.72, 3.69, 37.29], [-1.99, 2.15, 37.09], [-3.04, 3.79, 36.48], [-7.92, 1.09, 36.48], [-4.1, 0.04, 35.87], [-6.11, 3.88, 35.67], [-1.36, 4.37, 35.55], [-9.31, 2.17, 35.39], [-8.24, 4.84, 35.35], [-6.5, 1.69, 35.2], [-1.67, 1.19, 35.08], [-3.75, 2.71, 34.89], [-4.77, 1.1, 34.32], [-9.64, 3.79, 34.25], [-5.81, 4.86, 33.7], [-7.88, 1.01, 33.53], [-3.13, 0.51, 33.19], [-1.24, 2.68, 33.22], [-0.2, 0.05, 33.15], [-8.18, 3.2, 33.05], [-3.25, 3.68, 32.87], [-5.42, 2.13, 32.73], [-6.41, 3.73, 32.22], [-1.27, 1.19, 31.82], [-7.54, 0.05, 31.59], [-9.3, 3.99, 31.19], [-4.77, 4.19, 31.17], [-2.7, 2.3, 30.93], [-1.71, 4.84, 30.91], [-9.58, 1.77, 30.79], [-4.42, 0.97, 31.11], [-7.33, 3.11, 30.57], [-7.76, 1.31, 30.15], [-2.48, 3.69, 29.64], [-8.24, 5.18, 28.83], [-5.94, 1.09, 29.71], [-3.77, 4.78, 28.72], [-6.08, 4.29, 29.16]], "largest_force_eV_per_A": 0.041}, "notes_on_the_results": {"warnings": ["In the slab of YFeO₃, the elements' potentials have shifted from the bulk's by amounts that differ by 0.28 eV, and their mean places its edges.", "YFeO₃'s bare levels, and so the dipole, are those of its partly filled plane, and may be far from a real surface's. So may the line-up, where the crystals hardly bond.", "The joined cell has rearranged, moving an atom of O in YFeO₃ by 2.3 Å, and another search could end elsewhere.", "Alone, the slab of SiO₂ has rearranged, moving an atom of O by 2.5 Å. Its bare levels are that slab's, and the work is measured against it.", "The method joins the film to the table's slab again only where under 0.5 J/m² of work is left, so this joined cell is the search's own, and may not be the lowest. A lower one would have a higher work, and could have another line-up and dipole.", "The comparison with measurements had each search's own bare slabs and joined cell, so it doesn't test a work that is found this way."], "why_null": "Values of valence_offset_eV, conduction_offset_eV, alignment and other_endings that aren't known to be sound are left out."}, "run_times": ["structure search with the learned potential PET-MAD and D3 (190 atoms): 1,077 s on 16 vCPUs (AMD EPYC).", "r²SCAN+rVV10 potentials and edges of a bulk crystal in our DFT code, 2 runs (9 to 20 atoms): 8 to 20 s each on 16 vCPUs (AMD EPYC, Intel Xeon).", "HSE06 band edges of a bulk crystal in our DFT code, 2 runs (9 to 20 atoms): 16 to 21 s each on 16 vCPUs (AMD EPYC).", "r²SCAN+rVV10 relaxation of a slab in our DFT code, 7 runs (90 to 190 atoms): 118 to 2,257 s each on 16 vCPUs (AMD EPYC, Intel Xeon).", "r²SCAN+rVV10 single point of a slab in our DFT code, 7 runs (90 to 190 atoms): 20 to 1,191 s each on 16 vCPUs (AMD EPYC, Intel Xeon).", "r²SCAN+rVV10 single point of the table's slab in our DFT code (90 atoms): 20 s on 16 vCPUs (AMD EPYC).", "HSE06 band edges of SiO₂, at listed points and over the zone, in our DFT code (9 atoms): 8 s on 16 vCPUs (AMD EPYC).", "HSE06 band edges of YFeO₃, at listed points and over the zone, in our DFT code (20 atoms): 33 s on 16 vCPUs (AMD EPYC)."]}